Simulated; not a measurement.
{"formula": "HfPtCu", "space_group": "Cmcm", "property": "Bader charges", "method": {"name": "r²SCAN, with Bader's analysis of the density", "program": "our DFT code", "known_error": "In our tests on over 100 crystals, our DFT code's and VASP's mean charges of an element differed by 0.01 e in the median, and by about 0.3 e at most, in perchlorates, where our DFT code's match a calculation with all the electrons."}, "notes": ["A Bader charge is not an oxidation state: in a salt it's usually smaller, and in an alloy it also counts how the atoms share the space.", "Our own script averages the atoms' charges, and gives any maximum of the density on a bond between two like atoms of a non-metal or metalloid to those atoms.", "Electrons between the atoms, as in an electride, count as an atom's unless the density has a maximum there.", "The values leave out spin–orbit coupling."], "caution": "The crystal's structure or ground state is in some doubt; see the notes after the results.", "values": {"mean_charges_e": {"Hf": 1.85, "Pt": -1.76, "Cu": -0.09}, "mean_basin_volumes_Å3": {"Hf": 13.1, "Pt": 22.9, "Cu": 13.3}}, "structure": {"cell": {"a": 4.276, "b": 9.009, "c": 5.117}, "sites": [["Hf", "4c", 0, 0.2883, 0.25], ["Pt", "4c", 0, 0.603, 0.25], ["Cu", "4a", 0, 0, 0]], "relaxed_in": "r²SCAN", "starting_structure": "a guess, made by putting other elements into another crystal's structure, and relaxing or resizing it with learned potentials"}, "ground_state": {"method": "r²SCAN", "program": "our DFT code", "energy_above_hull_meV_per_atom": 0, "magnetic_order": "none"}, "notes_on_the_results": {"notes": ["The remaining notes are on the crystal's structure and ground state.", "Learned potentials relaxed some other structures of this formula and put them higher, and DFT didn't calculate them, so one may still be lower."]}, "run_times": {"this_property": ["Our DFT code, r²SCAN single point with Bader charges (6 atoms, 960 k-points): 35 s on 4 vCPUs (AMD EPYC)."]}}